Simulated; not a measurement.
{"material": "P2₁/c La₂Si₂O₇(001) on R-3m RbDyO₂(10-11)", "family": "junctions of semiconductors and insulators", "design": {"substrate": "RbDyO2", "film": "La2Si2O7", "fit": 1}, "method": "One abrupt interface between two stoichiometric slabs in vacuum, at 0 K, with the film strained to the substrate. Indices are on the axes of each space group's standard setting. Each crystal was relaxed beforehand in r²SCAN+rVV10 in VASP. The learned potential PET-MAD ranked its faces and endings, and with D3 chose the arrangement, and but for magnetic metals and some other magnets set the film's thinning and inner displacements and each slab's far face, which DFT holds as they are. r²SCAN+rVV10 in our DFT code (PAW, 480 eV, dipole correction) relaxed up to 6 Å on each side of the interface, and the same atoms of each slab alone, for up to three pairs of endings. The values are those of the pair with the highest work of separation less the cost of its two cuts, which is the potential's less what the bare slabs gain in DFT. Band edges are those of the unstrained bulk crystals in HSE06, plus any spin–orbit shift from r²SCAN in VASP, lined up by the atoms' potentials in each slab's middle, and followed to the interface along any field there.", "check_against_measurements": {"summary": "The valence offsets were compared with published measurements on 103 pairs, whatever face was measured, and the conduction offsets on 40, many of them derived from measured gaps. They were 0.91 and 0.93 eV off (root mean square). Half of the valence offsets were within 0.38 eV, but 19 missed by over 1 eV, and the worst by 3.9 eV. Sorted afterwards, those with a face that is said to be made neutral by a partly filled plane, or with a warning of a field, did no better than predicting no change, and those with a gap of over 6 eV were about 1.2 eV off. The work and the dipole are unchecked. About a fifth of the library was added after this comparison: most of its magnets, ordered alloys and semimetals, every crystal of over 24 atoms, and those with Pr, Nd or a noble gas.", "properties": {"valence offset": {"bar": "missed, with a mean error in a change of 0.92 eV, against a bar of 0.35 and 1.76 for predicting no change", "least_change_taken_as_resolved": "0.95 eV"}, "conduction offset": {"bar": "missed, with a mean error in a change of 0.70 eV, against a bar of 0.35 and 1.42 for predicting no change", "least_change_taken_as_resolved": "0.95 eV"}}}, "known_limit": "Where our DFT code holds a lanthanide's 4f shell in the core, it uses pslibrary's PAW files with an added f projector. That projector was set by agreement with VASP, so a repeat in VASP isn't wholly independent.", "warnings": ["The 4f electrons of Dy are held in the core, as for a trivalent atom, by pslibrary's PAW files with an added f projector that was set by agreement with VASP.", "Only those faces of La₂Si₂O₇ that have small cells were tried, so it may have one of lower energy.", "Nothing tests how far the two crystals would react in time, or whether this interface could be grown. Other faces, endings or oxygen contents can give very different values."], "caution": "Some of these results are doubtful; see the notes after them.", "substrate": {"formula": "RbDyO2", "space_group": "R-3m", "lattice_lengths_A": [3.466, 3.466, 19.428], "face": "(10-11)", "cells_in_the_ending": 2, "outer_planes_before_relaxing": "Rb, O₂ at 0.7 Å, Dy₂ at 1.5 Å, O₂ at 2.3 Å", "on_the_relaxed_bare_face": "each element's outermost atom lies at a depth of 0.0 Å for Rb, 1.4 Å for O and 2.2 Å for Dy", "hse06_gap_eV": 5.04, "r2scan_rvv10_gap_without_spin_orbit_coupling_eV": 4.04, "spin_orbit_coupling_included": true, "bare_ionisation_energy_eV": 4.0, "bare_electron_affinity_eV": -1.03}, "film": {"formula": "La2Si2O7", "space_group": "P2_1/c", "lattice_lengths_A": [5.424, 8.746, 14.177], "face": "(001)", "cells_in_the_ending": 1, "outer_planes_before_relaxing": "LaO₂, SiO at 0.9 Å, LaO₂ at 2.1 Å, O₂ at 2.4 Å", "on_the_relaxed_bare_face": "each element's outermost atom lies at a depth of 0.0 Å for O, 0.6 Å for La and 0.7 Å for Si", "note": "The lattice lengths are the unstrained crystal's, and the bare levels the strained film's.", "hse06_gap_eV": 6.95, "r2scan_rvv10_gap_without_spin_orbit_coupling_eV": 5.57, "spin_orbit_coupling_included": true, "bare_ionisation_energy_eV": 8.26, "bare_electron_affinity_eV": 1.31}, "fit": "2 cells of La₂Si₂O₇(001) on 4 of RbDyO₂(10-11), with [010] along [2-31-1], in 90.9 Å² and 244 atoms; the film is strained by +0.4% and −4.6% in the plane and +2.1% along its normal", "values": {"valence_offset_eV": -1.73, "conduction_offset_eV": 0.19, "work_of_separation_J_per_m2": 1.31, "shortest_distance_across_A": 2.09, "interface_dipole_eV": 2.53, "alignment": "straddling (type I), with the lower conduction edge in RbDyO₂ and the higher valence edge in RbDyO₂"}, "standard_errors": {}, "definitions": {"valence_offset_eV": "The film's valence edge less the substrate's.", "conduction_offset_eV": "The film's conduction edge less the substrate's.", "work_of_separation_J_per_m2": "The energy to part the interface into two relaxed slabs, with the film still strained.", "shortest_distance_across_A": "The shortest distance between an atom of the substrate and one of the film.", "interface_dipole_eV": "How far joining raises the film's levels against the substrate's, from where a common vacuum level puts them."}, "search": ["the learned potential PET-MAD, with D3's dispersion, relaxed 32 placings of 2 pairs of endings, and has a work of separation of 1.36 J/m² for this one", "RbDyO₂(10-11) is made neutral by a partly filled outer plane, and ends, before relaxing and in 2 cells of its face, in Rb, O₂ at 0.7 Å, Dy₂ at 1.5 Å, O₂ at 2.3 Å", "La₂Si₂O₇ ends, before relaxing and in one cell of its face, in LaO₂, SiO at 0.9 Å, LaO₂ at 2.1 Å, O₂ at 2.4 Å", "the potential has no spin, and was given Y in place of Dy"], "other_endings": ["in the same DFT with La₂Si₂O₇ ending in LaO, O at 0.4 Å, SiO at 1.2 Å, LaO₂ at 2.4 Å, which ranks 0.36 J/m² behind: valence offset −1.39 eV, conduction offset +0.52 eV, dipole +2.78 eV and work of separation 1.09 J/m², with a bare ionisation energy of 8.17 eV for La₂Si₂O₇ and La–O nearest across (its joined cell's furthest atom, of Rb, moved 2.47 Å; less sure, for states deep in a bare slab's gap, a rearranged joined cell, a rearranged bare slab and the start of a reaction or of mixing)"], "bonding": "shortest distance across 2.09 Å (La–O, the film's atom first); contacts within 1.17 times their covalent radii and 0.7 Å of both atoms' shortest: La–O 3.3 per nm² at 2.09–2.56 Å, O–Dy 2.2 per nm² at 2.32–2.47 Å, O–Rb 8.8 per nm² at 2.55–3.24 Å, Si–Rb 1.1 per nm² at 3.14 Å", "structure": {"cell_A": [[-5.2, -6.553, 0.0], [8.666, -6.553, 0.0], [0.0, 0.0, 56.0]], "symbols": "Rb O O Dy Dy O O Rb Rb O O Dy Dy O O Rb Rb O O Dy Dy O O Rb Rb O O Dy Dy O O Rb Rb O O Dy Dy O O Rb Rb O O Dy Dy O O Rb Rb O O Dy Dy O O Rb Rb O O Dy Dy O O Rb Rb O O Dy Dy O O Rb Rb O O Dy Dy O O Rb Rb O O Dy Dy O O Rb Rb O O Dy Dy O O Rb Rb O O Dy Dy O O Rb Rb O O Dy Dy O O Rb O O La Si O O La O O O Si Si O O O La O O Si La O O O O La Si O O La O O O Si Si O O O La O O Si La O O O O La Si O O La O O O Si Si O O O La O O Si La O O O O La Si O O La O O O Si Si O O O La O O Si La O O O O La Si O O La O O O Si Si O O O La O O Si La O O O O La Si O O La O O O Si Si O O O La O O Si La O O", "substrate_atoms": 112, "positions_from_the_learned_potential_A": [[3.47, -8.58, 6.58], [5.14, -7.35, 8.27], [0.06, -0.77, 8.25], [-0.0, -6.36, 9.14], [-3.46, -6.25, 9.22], [3.44, -11.5, 9.92], [-1.71, -4.97, 9.94], [5.21, -9.33, 10.3], [-0.01, -2.79, 10.25], [6.94, -7.09, 11.21], [3.46, -7.06, 11.24], [3.46, -12.31, 12.05], [-1.72, -5.76, 12.06], [-3.47, -4.51, 12.87], [-0.0, -4.51, 12.88], [-1.73, -2.29, 13.52], [3.47, -8.85, 13.52], [-0.0, -0.07, 14.19], [5.2, -6.62, 14.19], [-3.47, -5.34, 15.01], [-0.0, -5.34, 15.01], [-1.73, -4.06, 15.82], [3.47, -10.61, 15.82], [-0.0, -1.83, 16.49], [5.2, -8.39, 16.49], [-3.47, -6.16, 17.16], [-0.0, -6.16, 17.16], [-1.73, -4.88, 17.97], [3.47, -11.43, 17.97], [-0.0, -3.6, 18.79], [5.2, -10.15, 18.79], [3.47, -7.93, 19.46], [6.93, -7.93, 19.46], [-1.73, -5.71, 20.13], [3.47, -12.26, 20.13], [-0.0, -4.42, 20.94], [-3.47, -4.42, 20.94], [3.47, -9.69, 21.75], [-1.73, -3.14, 21.75], [5.2, -7.47, 22.42], [-0.0, -0.92, 22.42], [-0.01, -5.23, 23.08], [-3.45, -5.24, 23.07], [3.5, -10.56, 23.87], [-1.74, -3.95, 23.95], [5.15, -9.33, 24.85], [-0.0, -2.7, 24.72], [6.87, -7.21, 25.87], [3.39, -7.1, 25.75], [3.41, -11.52, 25.97], [-1.7, -4.63, 26.17], [5.02, -10.39, 27.04], [0.21, -3.61, 26.78], [-3.55, -5.19, 28.83], [3.25, -9.2, 27.69], [4.79, -5.33, 29.04], [1.74, -2.03, 6.58], [-1.79, -7.35, 8.27], [1.79, -7.32, 8.25], [6.93, -6.36, 9.14], [3.47, -6.25, 9.22], [1.71, -4.95, 9.92], [5.23, -4.97, 9.94], [3.47, -2.77, 10.3], [1.72, -9.34, 10.25], [0.0, -7.09, 11.21], [-3.47, -7.06, 11.24], [1.72, -5.76, 12.05], [5.21, -5.76, 12.06], [3.47, -4.51, 12.87], [1.73, -11.06, 12.88], [-0.0, -8.85, 13.52], [1.73, -2.29, 13.52], [1.73, -6.62, 14.19], [-1.73, -6.62, 14.19], [3.47, -5.34, 15.01], [6.93, -5.34, 15.01], [5.2, -4.06, 15.82], [1.73, -4.06, 15.82], [1.73, -8.39, 16.49], [-1.73, -8.39, 16.49], [3.47, -6.16, 17.16], [6.93, -6.16, 17.16], [5.2, -4.88, 17.97], [1.73, -4.88, 17.97], [1.73, -10.15, 18.79], [3.47, -3.6, 18.79], [1.73, -1.38, 19.46], [-0.0, -7.93, 19.46], [5.2, -5.71, 20.13], [1.73, -5.71, 20.13], [1.73, -10.98, 20.94], [3.47, -4.42, 20.94], [1.73, -3.14, 21.75], [-0.0, -9.69, 21.75], [-1.73, -7.47, 22.42], [1.73, -7.47, 22.42], [6.94, -5.27, 23.04], [3.45, -5.27, 23.04], [1.73, -4.01, 23.86], [5.18, -4.04, 23.84], [3.54, -2.72, 24.72], [1.71, -9.3, 24.7], [0.0, -6.95, 26.45], [-3.35, -6.96, 25.41], [1.8, -4.8, 26.0], [5.14, -4.92, 25.97], [3.49, -3.45, 26.76], [1.68, -10.26, 26.6], [0.24, -9.29, 28.02], [1.82, -2.26, 27.23], [0.55, -1.07, 29.04], [1.4, -4.02, 48.91], [4.18, -5.24, 49.42], [3.38, -3.28, 48.89], [4.3, -6.62, 48.58], [3.06, -7.64, 48.64], [0.15, -6.75, 47.21], [2.19, -8.96, 47.12], [-2.63, -8.28, 47.14], [4.4, -6.13, 46.97], [-0.38, -10.04, 46.92], [5.4, -4.96, 46.46], [0.47, -6.59, 45.66], [1.11, -7.99, 45.12], [1.39, -5.35, 45.15], [-1.02, -6.43, 44.96], [-1.37, -8.91, 44.93], [5.66, -5.0, 44.87], [3.13, -4.08, 43.66], [1.83, -5.01, 43.62], [2.4, -8.62, 42.98], [2.41, -6.27, 42.78], [0.61, -4.36, 42.76], [0.03, -9.21, 42.66], [-2.29, -7.96, 42.62], [4.93, -5.24, 42.43], [-0.91, -8.19, 41.81], [-0.26, -6.74, 41.8], [2.38, -7.94, 40.6], [1.25, -5.66, 40.52], [3.61, -4.73, 40.38], [-1.11, -8.67, 40.27], [1.59, -3.1, 40.12], [3.16, -3.3, 39.69], [2.58, -8.15, 39.02], [-0.19, -5.08, 38.59], [1.64, -9.33, 38.43], [2.13, -6.72, 38.33], [4.48, -5.79, 38.18], [3.35, -3.51, 38.11], [5.99, -4.71, 36.9], [1.44, -9.81, 36.89], [0.8, -6.21, 36.28], [-1.51, -6.78, 36.08], [0.5, -8.79, 36.04], [5.13, -7.09, 35.94], [3.33, -5.18, 35.93], [3.33, -2.84, 35.73], [3.91, -6.44, 35.1], [2.62, -7.39, 35.07], [0.16, -6.36, 33.71], [1.89, -9.0, 33.73], [2.37, -1.82, 33.72], [4.33, -6.07, 33.56], [-0.59, -9.97, 33.61], [5.24, -4.81, 33.07], [0.22, -6.53, 32.11], [0.8, -8.0, 31.72], [0.93, -5.32, 31.28], [-1.36, -6.61, 31.61], [-1.66, -9.09, 31.52], [5.49, -4.6, 31.5], [2.66, -3.87, 29.91], [1.45, -4.93, 29.73], [2.16, -8.47, 29.54], [1.9, -6.26, 28.94], [0.14, -4.31, 28.98], [5.73, -7.3, 48.91], [-0.15, -1.96, 49.42], [7.71, -6.55, 48.89], [-0.04, -3.35, 48.58], [-1.27, -4.37, 48.64], [4.48, -10.02, 47.21], [-2.14, -5.68, 47.12], [1.71, -11.55, 47.14], [0.07, -2.86, 46.97], [-4.71, -6.76, 46.92], [1.06, -1.68, 46.46], [4.81, -9.86, 45.66], [-3.22, -4.72, 45.12], [5.73, -8.63, 45.15], [3.32, -9.7, 44.96], [2.96, -12.19, 44.93], [1.33, -1.73, 44.87], [7.46, -7.36, 43.66], [6.16, -8.29, 43.62], [-1.94, -5.34, 42.98], [-1.92, -2.99, 42.78], [4.95, -7.64, 42.76], [-4.3, -5.94, 42.66], [2.04, -11.23, 42.62], [0.59, -1.97, 42.43], [3.43, -11.47, 41.81], [4.07, -10.02, 41.8], [-1.95, -4.66, 40.6], [5.59, -8.94, 40.52], [-0.72, -1.45, 40.38], [3.22, -11.95, 40.27], [5.93, -6.37, 40.12], [7.49, -6.58, 39.69], [-1.76, -4.87, 39.02], [4.14, -8.36, 38.59], [-2.69, -6.05, 38.43], [-2.21, -3.44, 38.33], [0.15, -2.52, 38.18], [7.68, -6.79, 38.11], [1.66, -1.43, 36.9], [-2.89, -6.53, 36.89], [5.13, -9.49, 36.28], [2.82, -10.05, 36.08], [-3.83, -5.51, 36.04], [0.79, -3.81, 35.94], [-1.01, -1.91, 35.93], [7.67, -6.11, 35.73], [-0.46, -3.19, 35.12], [-1.73, -4.16, 35.11], [4.5, -9.35, 33.77], [-2.4, -5.93, 33.84], [1.55, -11.53, 33.71], [-0.07, -2.92, 33.56], [0.24, -0.28, 33.57], [0.87, -1.7, 33.05], [4.67, -9.79, 32.24], [-3.58, -4.82, 32.08], [5.88, -9.11, 31.34], [3.15, -9.78, 31.6], [2.75, -12.22, 31.66], [1.17, -1.66, 31.49], [6.84, -6.92, 30.17], [5.81, -8.15, 29.94], [-1.95, -4.66, 30.08], [6.34, -9.09, 28.71], [4.3, -7.69, 29.89]], "relaxed_positions_A": [[3.47, -8.58, 6.58], [5.14, -7.35, 8.27], [0.06, -0.77, 8.25], [-0.0, -6.36, 9.14], [-3.46, -6.25, 9.22], [3.44, -11.5, 9.92], [-1.71, -4.97, 9.94], [5.21, -9.33, 10.3], [-0.01, -2.79, 10.25], [6.94, -7.09, 11.21], [3.46, -7.06, 11.24], [3.46, -12.31, 12.05], [-1.72, -5.76, 12.06], [-3.47, -4.51, 12.87], [0.0, -4.51, 12.88], [-1.73, -2.29, 13.52], [3.47, -8.85, 13.52], [0.0, -0.07, 14.19], [5.2, -6.62, 14.19], [-3.47, -5.34, 15.01], [0.0, -5.34, 15.01], [-1.73, -4.06, 15.82], [3.47, -10.61, 15.82], [0.0, -1.83, 16.49], [5.2, -8.39, 16.49], [-3.47, -6.16, 17.16], [0.0, -6.16, 17.16], [-1.73, -4.88, 17.97], [3.47, -11.43, 17.97], [0.0, -3.6, 18.79], [5.2, -10.15, 18.79], [3.47, -7.93, 19.46], [6.93, -7.93, 19.46], [-1.73, -5.71, 20.13], [3.47, -12.26, 20.13], [0.0, -4.42, 20.94], [-3.47, -4.42, 20.94], [3.47, -9.69, 21.75], [-1.73, -3.14, 21.75], [5.2, -7.47, 22.42], [0.0, -0.92, 22.42], [-0.0, -5.23, 23.09], [-3.45, -5.23, 23.07], [3.5, -10.55, 23.86], [-1.74, -3.96, 23.95], [5.16, -9.32, 24.84], [0.01, -2.7, 24.71], [6.9, -7.17, 25.75], [3.4, -7.09, 25.73], [3.42, -11.51, 25.96], [-1.7, -4.65, 26.13], [5.03, -10.37, 27.01], [0.22, -3.61, 26.75], [-3.55, -5.19, 28.8], [3.25, -9.19, 27.67], [4.74, -5.32, 28.99], [1.74, -2.03, 6.58], [-1.79, -7.35, 8.27], [1.79, -7.32, 8.25], [6.93, -6.36, 9.14], [3.47, -6.25, 9.22], [1.71, -4.95, 9.92], [5.23, -4.97, 9.94], [3.47, -2.77, 10.3], [1.72, -9.34, 10.25], [0.0, -7.09, 11.21], [-3.47, -7.06, 11.24], [1.72, -5.76, 12.05], [5.21, -5.76, 12.06], [3.47, -4.51, 12.87], [1.73, -11.06, 12.88], [0.0, -8.85, 13.52], [1.73, -2.29, 13.52], [1.73, -6.62, 14.19], [-1.73, -6.62, 14.19], [3.47, -5.34, 15.01], [6.93, -5.34, 15.01], [5.2, -4.06, 15.82], [1.73, -4.06, 15.82], [1.73, -8.39, 16.49], [-1.73, -8.39, 16.49], [3.47, -6.16, 17.16], [6.93, -6.16, 17.16], [5.2, -4.88, 17.97], [1.73, -4.88, 17.97], [1.73, -10.15, 18.79], [3.47, -3.6, 18.79], [1.73, -1.38, 19.46], [0.0, -7.93, 19.46], [5.2, -5.71, 20.13], [1.73, -5.71, 20.13], [1.73, -10.98, 20.94], [3.47, -4.42, 20.94], [1.73, -3.14, 21.75], [0.0, -9.69, 21.75], [-1.73, -7.47, 22.42], [1.73, -7.47, 22.42], [6.94, -5.27, 23.06], [3.45, -5.26, 23.05], [1.73, -4.0, 23.84], [5.18, -4.04, 23.83], [3.55, -2.71, 24.72], [1.71, -9.29, 24.71], [0.0, -6.95, 26.39], [-3.36, -6.96, 25.39], [1.81, -4.79, 26.0], [5.14, -4.92, 25.96], [3.5, -3.44, 26.74], [1.69, -10.27, 26.59], [0.25, -9.27, 28.01], [1.82, -2.25, 27.2], [0.53, -1.07, 28.99], [1.38, -4.02, 48.88], [4.16, -5.24, 49.39], [3.36, -3.28, 48.86], [4.28, -6.63, 48.55], [3.05, -7.65, 48.61], [0.13, -6.75, 47.18], [2.18, -8.97, 47.09], [-2.64, -8.28, 47.11], [4.39, -6.14, 46.94], [-0.39, -10.04, 46.9], [5.38, -4.97, 46.43], [0.46, -6.59, 45.63], [1.1, -8.0, 45.09], [1.38, -5.35, 45.12], [-1.03, -6.43, 44.94], [-1.39, -8.92, 44.9], [5.64, -5.01, 44.84], [3.11, -4.09, 43.63], [1.82, -5.02, 43.59], [2.38, -8.62, 42.95], [2.4, -6.27, 42.75], [0.6, -4.37, 42.73], [0.02, -9.22, 42.63], [-2.31, -7.96, 42.59], [4.91, -5.25, 42.4], [-0.92, -8.2, 41.78], [-0.28, -6.74, 41.78], [2.37, -7.94, 40.57], [1.24, -5.66, 40.5], [3.59, -4.73, 40.35], [-1.12, -8.68, 40.24], [1.58, -3.1, 40.09], [3.14, -3.31, 39.66], [2.56, -8.15, 38.99], [-0.21, -5.08, 38.56], [1.63, -9.33, 38.4], [2.11, -6.73, 38.3], [4.47, -5.8, 38.15], [3.34, -3.52, 38.08], [5.98, -4.71, 36.88], [1.42, -9.81, 36.86], [0.79, -6.21, 36.25], [-1.53, -6.78, 36.05], [0.49, -8.79, 36.01], [5.11, -7.09, 35.91], [3.31, -5.19, 35.9], [3.32, -2.84, 35.7], [3.89, -6.44, 35.06], [2.6, -7.39, 35.04], [0.12, -6.32, 33.7], [1.89, -9.02, 33.69], [2.35, -1.83, 33.69], [4.32, -6.08, 33.52], [-0.61, -9.98, 33.58], [5.22, -4.82, 33.03], [0.21, -6.51, 32.1], [0.81, -7.97, 31.72], [0.93, -5.28, 31.29], [-1.36, -6.59, 31.57], [-1.66, -9.08, 31.49], [5.47, -4.6, 31.46], [2.64, -3.85, 29.88], [1.43, -4.91, 29.72], [2.15, -8.46, 29.52], [1.87, -6.25, 28.95], [0.13, -4.28, 28.97], [5.72, -7.3, 48.88], [-0.17, -1.96, 49.39], [7.69, -6.56, 48.86], [-0.05, -3.35, 48.55], [-1.29, -4.37, 48.61], [4.46, -10.03, 47.18], [-2.15, -5.69, 47.09], [1.69, -11.56, 47.11], [0.05, -2.86, 46.94], [-4.72, -6.77, 46.9], [1.05, -1.69, 46.43], [4.79, -9.87, 45.63], [-3.23, -4.72, 45.09], [5.71, -8.63, 45.12], [3.3, -9.71, 44.94], [2.95, -12.19, 44.9], [1.31, -1.73, 44.84], [7.45, -7.36, 43.63], [6.15, -8.29, 43.59], [-1.95, -5.34, 42.95], [-1.93, -3.0, 42.75], [4.93, -7.64, 42.73], [-4.32, -5.94, 42.63], [2.03, -11.24, 42.59], [0.58, -1.97, 42.4], [3.41, -11.48, 41.78], [4.06, -10.02, 41.78], [-1.97, -4.67, 40.57], [5.57, -8.94, 40.5], [-0.74, -1.45, 40.35], [3.21, -11.95, 40.24], [5.91, -6.38, 40.09], [7.47, -6.58, 39.66], [-1.77, -4.88, 38.99], [4.13, -8.36, 38.56], [-2.71, -6.06, 38.4], [-2.22, -3.45, 38.3], [0.13, -2.52, 38.15], [7.67, -6.79, 38.08], [1.64, -1.44, 36.88], [-2.91, -6.54, 36.86], [5.12, -9.49, 36.25], [2.81, -10.06, 36.05], [-3.85, -5.52, 36.01], [0.78, -3.82, 35.91], [-1.02, -1.91, 35.9], [7.65, -6.12, 35.7], [-0.47, -3.2, 35.08], [-1.75, -4.17, 35.08], [4.48, -9.32, 33.75], [-2.41, -5.94, 33.81], [1.54, -11.54, 33.67], [-0.08, -2.92, 33.52], [0.22, -0.28, 33.55], [0.85, -1.69, 33.02], [4.66, -9.77, 32.22], [-3.57, -4.79, 32.07], [5.87, -9.07, 31.33], [3.15, -9.78, 31.58], [2.75, -12.23, 31.62], [1.14, -1.63, 31.46], [6.83, -6.89, 30.1], [5.79, -8.13, 29.92], [-1.97, -4.64, 30.05], [6.3, -9.08, 28.69], [4.28, -7.66, 29.89]], "largest_force_eV_per_A": 0.02}, "notes_on_the_results": {"warnings": ["Alone, the slab of RbDyO₂ has states deep in its gap, as a face that isn't fully reconstructed does. Its bare levels, the dipole and the work may therefore be far from a real surface's, and so may the line-up where the crystals hardly bond.", "The joined cell has rearranged, moving an atom of O in RbDyO₂ by 3.7 Å, and another search could end elsewhere.", "The crystals have begun to react or mix, and the values include that. These atoms have lost at least half of their shortest bonds to their own crystal, and are bonded to the other: 1 O of RbDyO₂ (from Dy to La).", "Alone, the slab of La₂Si₂O₇ has rearranged, moving an atom of La by 2.3 Å. Its bare levels are that slab's, and the work is measured against it."]}, "run_times": ["structure search with the learned potential PET-MAD and D3 (244 atoms): 1,295 s on 16 vCPUs (AMD EPYC).", "r²SCAN+rVV10 potentials and edges of a bulk crystal in our DFT code, 2 runs (4 to 44 atoms): 6 to 11 s each on 16 vCPUs (AMD EPYC).", "HSE06 band edges of a bulk crystal in our DFT code (4 atoms): 16 s on 16 vCPUs (AMD EPYC).", "HSE06 band edges of a bulk crystal in our DFT code (44 atoms): 19 s on 60 vCPUs (AMD EPYC).", "r²SCAN+rVV10 relaxation of a slab in our DFT code, 5 runs (112 to 244 atoms): 85 to 1,031 s each on 16 vCPUs (AMD EPYC).", "r²SCAN+rVV10 single point of a slab in our DFT code, 5 runs (112 to 244 atoms): 82 to 410 s each on 16 vCPUs (AMD EPYC)."]}